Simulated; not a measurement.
{"subject": "a clean grain boundary", "material": "Al3Sc (L12)", "boundary": "Σ13 (431)[-111] symmetric tilt boundary", "method": "Plane-wave PAW DFT in our DFT code, at 0 K, without vibrations or spin–orbit coupling. The cell is a periodic bicrystal of 120 atoms, with two equivalent boundaries about 12 Å apart. r²SCAN relaxed its atoms (to 0.01 eV/Å, from a shaken start in place of the program's test for saddles) and its third vector, with the other two held at r²SCAN's bulk lattice. The boundary's energy is the bicrystal's excess over the perfect crystal, on the same k-points in the plane. The work of separation is the energy to part one boundary into two faces in the same repeat, so it has no plastic work and no larger reconstruction. The faces are as the cut leaves them, and may keep part of the boundary. r²SCAN relaxed the faces on a coarser mesh, and their energy is on the bicrystal's. The values in PBEsol and RPBE are single points on r²SCAN's structures, scaled evenly to each method's own bulk volume. The bicrystal's mesh has 44 k-points, a Gaussian smearing of 0.15 eV is extrapolated to none, and the smooth cutoff's middle is 450 eV in r²SCAN, 450 eV in PBEsol and 450 eV in RPBE. The search for lower electronic states was on for these energies.", "search": "Potentials only proposed the structures. 684 trials, many with annealing, varied the grains' slide and the boundary's number of atoms, in repeats of up to 2 coincidence cells, at the crystal's own composition. Most ran on the learned potential NEP89, and the learned potential PET-MAD ranked the best. The first two searches, which were independent, ended on the same energy. r²SCAN relaxed 4 candidates, and this is the lowest that ended soundly, or the simplest within 0.003 J/m² plus 0.7% of it. The cut is the weakest that the potential found among 97 flat and wavy ones, with the two weakest compared in r²SCAN.", "lab_check": "Our energies of conducting compounds' boundaries have no lab check, as we found no usable measurement.", "our_tests": "These are of samples from all our crystals. Of 62 boundaries searched again, about three times as long and from other seeds, 4 fell by 3 to 5% in energy and no other by over 1%. In 30, grains 1.7 times as thick changed the energy by 1.3% on average (at most 6.5%), and the excess volume by 0.03 Å (10% of its mean). Relaxing 13 again, with no symmetry and the program's own tolerances and test for saddles, left 12 within 0.5%, while one grain of the other transformed. On six, VASP's r²SCAN was within 3% of our DFT code's in the work of separation, and in the energy within 4%, or 0.003 J/m² for a twin of 0.02.", "doubts": ["Its work of separation is an upper bound, as a larger repeat or a further search may find a weaker cut."], "geometry": {"relation": "The upper grain is the lower one turned by 180° about the boundary's normal.", "disorientation_deg": 27.8, "lower_grain's_directions": {"x": "[-111]", "y": "[2-57]"}, "r²SCAN_lattice_constants_A": [4.087, 4.087, 4.087], "in_series": ["symmetric tilt about [-111], at 27.8° (the tilt angle, which is 0° on (110))"]}, "boundary_energy_J_m2": {"r²SCAN": 1.148, "PBEsol": 1.114, "RPBE": 0.965}, "work_of_separation_J_m2": {"r²SCAN": 2.08, "PBEsol": 2.29, "RPBE": 1.77}, "agreement": "The methods agree on the sign of the boundary's energy, and span 16% of r²SCAN's value. The methods agree on the sign of the work of separation, and span 25% of r²SCAN's value.", "r²SCAN_form": {"about": "A bond joins unlike atoms within 3.61 Å, so any between like atoms go uncounted. An atom is disturbed if its nearest shells, of twelve or more atoms, lie, as a root mean square, over a tenth of the shortest bond from their places in either grain. A hole's radius is the distance from its middle to the nearest nucleus. Counts are for one boundary.", "excess_volume_A3_per_A2": 0.48, "repeat_in_coincidence_cells": 1, "repeat's_area_A2": 85.2, "the_boundary's_plane_is": "a mirror", "disturbed_atoms_per_nm2": 25.8, "net_bonds_missing_per_nm2": 7.0, "bonds_cut_in_separation_per_nm2": 18.8, "shortest_distances_A": {"bicrystal": {"Al–Al": 2.46, "Al–Sc": 2.74, "Sc–Sc": 3.07}, "bulk": {"Al–Al": 2.89, "Al–Sc": 2.89, "Sc–Sc": 4.09}}, "roomiest_hole's_radius_A": {"bicrystal": 2.39, "bulk": 2.04}}, "r²SCAN_sites": {"about": "The 12 most disturbed of the boundary's unlike sites, and then the bulk's.", "columns": ["element", "height_over_the_boundary_A", "in_each_repeat", "bonds", "shortest_bond_A", "mean_bond_A", "voronoi_volume_A3"], "rows": [["Al", 0.0, 1, 3, 2.88, 2.89, 17.0], ["Al", 0.0, 1, 5, 2.88, 3.09, 21.1], ["Al", 0.0, 1, 4, 3.02, 3.03, 19.1], ["Sc", 0.0, 1, 10, 2.76, 2.83, 17.7], ["Sc", 0.0, 1, 14, 2.9, 3.15, 21.0], ["Al", 1.23, 2, 3, 2.74, 2.92, 17.3], ["Al", 0.0, 1, 4, 2.84, 2.97, 19.2], ["Al", 1.25, 2, 3, 2.81, 2.84, 17.6], ["Sc", 1.53, 2, 10, 2.81, 2.89, 18.4], ["Al", 1.39, 2, 4, 2.82, 2.9, 18.2], ["Sc", 2.1, 2, 11, 2.85, 2.97, 19.9], ["Al", 1.81, 2, 3, 2.9, 2.91, 17.9], ["Sc", "bulk", null, 12, 2.89, 2.89, 17.1], ["Al", "bulk", null, 4, 2.89, 2.89, 17.1]]}, "r²SCAN_other_forms": [{"repeat_in_coincidence_cells": 1, "boundary_energy_J_m2": 1.159, "excess_volume_A3_per_A2": 0.37}, {"repeat_in_coincidence_cells": 2, "boundary_energy_J_m2": 1.193, "excess_volume_A3_per_A2": 0.48}], "r²SCAN_structure": {"about": "The relaxed bicrystal, in Cartesian Å. One boundary lies at z = 12.50, and the other at about 0.", "cell": [[7.078, 0.0, 0.0], [-2.359, 12.031, 0.0], [0.0, 0.0, 24.995]], "atoms": ["Al -0.16 1.20 0.00", "Al 0.02 11.68 0.00", "Al 4.76 5.71 0.00", "Al 2.31 10.23 0.00", "Sc 2.33 7.33 0.00", "Sc 0.01 4.08 0.00", "Al 0.04 9.04 1.23", "Al 4.81 2.89 1.25", "Al 2.40 4.66 1.39", "Sc 4.71 10.64 1.53", "Al 0.02 6.29 1.76", "Al 4.66 0.22 1.81", "Sc 2.28 1.85 2.10", "Al 4.68 7.83 2.11", "Al 2.38 9.42 2.62", "Al 0.04 3.49 2.70", "Sc 4.75 5.10 2.99", "Al 0.01 11.15 3.03", "Al 2.35 6.71 3.34", "Al -0.03 0.72 3.42", "Sc -0.02 8.33 3.87", "Al 4.68 2.31 3.90", "Al 2.38 3.93 4.22", "Al 4.71 9.95 4.26", "Al 0.02 5.55 4.61", "Sc 2.35 11.55 4.64", "Al 4.69 7.17 5.00", "Al 2.35 1.17 5.02", "Al 2.35 8.78 5.46", "Sc 0.01 2.79 5.46", "Al 4.72 4.41 5.83", "Al 0.00 10.42 5.84", "Al 0.00 0.00 6.25", "Sc 2.36 6.02 6.25", "Al 4.72 1.61 6.66", "Al 0.00 7.63 6.67", "Sc 4.71 9.24 7.03", "Al 2.37 3.25 7.04", "Al 2.36 10.86 7.48", "Al 0.03 4.86 7.49", "Sc 2.36 0.48 7.85", "Al 4.70 6.48 7.89", "Al 0.01 2.08 8.24", "Al 2.34 8.10 8.27", "Al 0.04 9.72 8.60", "Sc 4.74 3.70 8.62", "Al 4.75 11.31 9.08", "Al 2.37 5.32 9.15", "Al 4.71 0.88 9.47", "Sc -0.03 6.93 9.50", "Al 4.68 8.54 9.80", "Al 2.34 2.61 9.88", "Al 0.04 4.20 10.39", "Sc 2.44 10.18 10.39", "Al 0.06 11.81 10.69", "Al 4.69 5.74 10.74", "Sc 0.01 1.39 10.96", "Al 2.32 7.37 11.11", "Al -0.09 9.14 11.24", "Al 4.68 2.99 11.27", "Al 4.87 10.83 12.50", "Al 4.70 0.35 12.50", "Al -0.04 6.32 12.50", "Al 2.41 1.80 12.50", "Sc 2.39 4.70 12.50", "Sc 4.71 7.95 12.50", "Al 4.68 2.99 13.73", "Al -0.09 9.14 13.75", "Al 2.32 7.37 13.89", "Sc 0.01 1.39 14.03", "Al 4.69 5.74 14.25", "Al 0.06 11.81 14.30", "Sc 2.44 10.18 14.60", "Al 0.04 4.20 14.60", "Al 2.34 2.61 15.12", "Al 4.68 8.54 15.20", "Sc -0.03 6.93 15.49", "Al 4.71 0.88 15.52", "Al 2.37 5.32 15.84", "Al 4.75 11.31 15.92", "Sc 4.74 3.70 16.37", "Al 0.04 9.72 16.40", "Al 2.34 8.10 16.72", "Al 0.01 2.08 16.75", "Al 4.70 6.48 17.11", "Sc 2.36 0.48 17.14", "Al 0.03 4.86 17.50", "Al 2.36 10.86 17.52", "Al 2.37 3.25 17.95", "Sc 4.71 9.24 17.96", "Al 0.00 7.63 18.33", "Al 4.72 1.61 18.34", "Al 0.00 0.00 18.75", "Sc 2.36 6.02 18.75", "Al 0.00 10.42 19.15", "Al 4.72 4.41 19.16", "Sc 0.01 2.79 19.53", "Al 2.35 8.78 19.54", "Al 2.35 1.17 19.97", "Al 4.69 7.17 19.99", "Sc 2.35 11.55 20.35", "Al 0.02 5.55 20.38", "Al 4.71 9.95 20.74", "Al 2.38 3.93 20.77", "Al 4.68 2.31 21.10", "Sc -0.02 8.33 21.12", "Al -0.03 0.72 21.58", "Al 2.35 6.71 21.65", "Al 0.01 11.15 21.97", "Sc 4.75 5.10 22.00", "Al 0.04 3.49 22.29", "Al 2.38 9.42 22.37", "Al 4.68 7.83 22.89", "Sc 2.28 1.85 22.89", "Al 4.66 0.22 23.19", "Al 0.02 6.29 23.24", "Sc 4.71 10.64 23.46", "Al 2.40 4.66 23.60", "Al 4.81 2.89 23.74", "Al 0.04 9.04 23.76"]}, "run_times": ["search for the boundary's low forms, on the learned potential NEP89 (in LAMMPS) and the learned potential PET-MAD, 2 runs: 570 to 1,000 s each on 16 vCPUs (AMD EPYC).", "r²SCAN relaxation of the bulk, in our DFT code (4 atoms): 14 s on 16 vCPUs (AMD EPYC).", "r²SCAN relaxation of one form of the boundary, with single points of it and of the perfect crystal, in our DFT code, 3 runs (120 atoms): 244 to 397 s each on 16 vCPUs (AMD EPYC).", "r²SCAN relaxation of one form of the boundary, with single points of it and of the perfect crystal, in our DFT code (248 atoms): 663 s on 32 vCPUs (Intel Xeon).", "r²SCAN single points of the bicrystal and the perfect crystal, in our DFT code, 3 runs (120 to 248 atoms): 376 to 908 s each on 32 vCPUs (AMD EPYC).", "search for the weakest cut, on the learned potential PET-MAD (120 atoms): 163 s on 16 vCPUs (AMD EPYC).", "r²SCAN relaxation and single point of the cleaved cell, in our DFT code, 2 runs (120 atoms): 601 to 633 s each on 32 vCPUs (AMD EPYC, Intel Xeon).", "PBEsol relaxation of the bulk, in our DFT code (4 atoms): 10 s on 16 vCPUs (AMD EPYC).", "PBEsol single points of the bicrystal and the perfect crystal, in our DFT code (120 atoms): 272 s on 16 vCPUs (AMD EPYC).", "PBEsol single point of the cleaved cell, in our DFT code (120 atoms): 188 s on 32 vCPUs (AMD EPYC).", "RPBE relaxation of the bulk, in our DFT code (4 atoms): 14 s on 16 vCPUs (AMD EPYC).", "RPBE single points of the bicrystal and the perfect crystal, in our DFT code (120 atoms): 384 s on 16 vCPUs (AMD EPYC).", "RPBE single point of the cleaved cell, in our DFT code (120 atoms): 264 s on 32 vCPUs (Intel Xeon)."]}